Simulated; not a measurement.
{"formula": "Rb2GeW3O12", "space_group": "C2", "property": "effective masses", "method": {"name": "r²SCAN without spin–orbit coupling or phonons, as the bare bands' conductivity masses, averaged over each edge's carriers at 300 K", "program": "The DFT code and BoltzTraP2 26.3.1"}, "notes": ["A carrier's mass is the harmonic mean over directions.", "The distance to the next band is the least at one k-point, among the states within 0.1 eV of the edge.", "Spin–orbit coupling on its heavy atoms can change the masses markedly.", "Values are capped at 50 mₑ. A heavier mass is only rough, and the interpolation's noise can make it far too light.", "Coordinates of k are in the reciprocal axes of the conventional cell.", "The remaining notes are on the crystal's structure and ground state.", "In a wide-gap oxide of Ti, V, Nb, Ta, Mo or W, the gap in r²SCAN is typically 0 to 15% below the measured edge of absorption, by our tests."], "caution": "Some of these results are doubtful; see the notes after them.", "structure": {"cell": {"a": 11.992, "b": 7.367, "c": 7.048, "beta": 122.67}, "sites": [["Rb", "4c", 0.1341, 0, 0.3711], ["Ge", "2a", 0, 0.4458, 0], ["W", "2b", 0, 0.4874, 0.5], ["W", "4c", 0.2495, 0.2326, 0.9799], ["O", "4c", 0.0592, 0.4483, 0.3071], ["O", "4c", 0.1233, 0.6282, 0.0576], ["O", "4c", 0.1245, 0.2655, 0.0576], ["O", "4c", 0.1291, 0.6466, 0.6844], ["O", "4c", 0.1326, 0.2752, 0.6815], ["O", "4c", 0.1807, 0.9572, 0.9433]], "relaxed_in": "r²SCAN", "starting_structure": "a guess, made by putting other elements into another crystal's structure, and relaxing or resizing it with learned potentials"}, "values": {"electron_mass_mₑ": 4.1, "electron_masses_by_direction_mₑ": {"at 20° from the normal to the ab plane": 2.4, "along b": 3.3, "at 20° from a": "over 50"}, "electron_density_of_states_mass_mₑ": 7.7, "effective_density_of_conduction_states_at_300_K_per_cm3": 5.4e+20, "conduction_bottom_at": "zone-boundary point k = (1, 0, 0)", "distance_to_the_next_conduction_band_eV": 0.52, "hole_mass_mₑ": 2.6, "hole_masses_by_direction_mₑ": {"at 16° from a": 1.6, "at 16° from the normal to the ab plane": 3.5, "along b": 4.4}, "hole_density_of_states_mass_mₑ": 3.2, "effective_density_of_valence_states_at_300_K_per_cm3": 1.5e+20, "valence_top_at": "zone-boundary point k = (1, 0, −0.5)", "distance_to_the_next_valence_band_eV": 0.05}, "ground_state": {"method": "r²SCAN", "program": "dft", "energy_above_hull_meV_per_atom": 0, "magnetic_order": "none"}, "notes_on_the_results": {"notes": ["Electrons, whose edge lies at the zone-boundary point k = (1, 0, 0): 2.35 mₑ at 20° from the normal to the ab plane, 3.32 along b and 140 at 20° from a, with a harmonic mean of 4.09. Their density-of-states mass, with all bands and valleys, is 7.72 mₑ. At the edge's own wavevector, the next band lies 0.72 eV higher. Among the states within 0.1 eV of the edge, that vertical distance falls to about 0.52 eV."], "on_the_method": {"known_error": "We have no test on bands as narrow as its electrons', whose masses depend strongly on the functional, and whose real carriers often hop as small polarons, while in our tests the holes' masses of nine semiconductors were 13% off HSE06's."}}, "run_times": {"this_property": ["r²SCAN single point with band energies, 5 runs (18 atoms, 48 k-points): from 11 s (bands at 57 k-points) to 38 s (bands at 320 k-points) on 16 vCPUs (AMD EPYC), summing to 2.0 min.", "r²SCAN single point with band energies (18 atoms, 48 k-points, bands at 1 k-point): 19 s on 4 vCPUs (AMD EPYC).", "BoltzTraP2, band interpolation and Boltzmann transport (18 atoms, 7 bands, 575 irreducible k-points): 8 s on 4 vCPUs (AMD EPYC).", "Together these used 33 vCPU-minutes."]}}